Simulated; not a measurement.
{"reaction": "Ru(EtCp)(dmpd) + HI → Ru(dmpd)I + EtCpH", "what": "Protolysis in the gas: the I of HI takes the place of EtCp on Ru, and that leaves with its H.", "abbreviations": {"dmpd": "2,4-dimethylpentadienyl, C7H11", "EtCpH": "1-ethylcyclopentadiene, C7H10", "EtCp": "ethylcyclopentadienyl, C7H9"}, "about": "One reaction of two uncharged molecules in the gas. The first is a precursor for atomic layer or chemical vapour deposition, a fragment of one or the product of its earlier exchanges, and the other a co-reactant, etchant, by-product or radical that it may meet. Such reactions run where doses overlap, and are only analogues of those on a surface. The reaction was listed by rule, so the same pair may react faster in another way, and its molecules may never have been made. Each is taken as a monomer, though some, such as BH3 and many of Al's, dimerise. Formulas show which atoms are joined, and no multiple bonds.", "method": {"program": "PySCF 2.15.1, in Gaussian basis sets with density fitting. Elements beyond Kr have scalar-relativistic core potentials, and lighter ones no relativity.", "search": "The learned potential OrbMol-v2 searched each molecule's shapes, conformers and spins. It sought the path from random guesses with the bonds half made, and by drawing the free molecules together, and followed each saddle down on both sides. Isomers of one complex are taken to interconvert freely.", "structures": "The lowest few forms of each molecule and the lowest path's saddles were relaxed in ωB97X-D3(BJ), in def2-TZVP with def2-SVP on C and H. So were that path's intermediates, and the reactants' complex and the deepest one where the potential binds them by over 34 kJ/mol, in one whole spin. That functional also gave the harmonic vibrations (by finite differences), the dipoles, the Mayer bond orders and the Hirshfeld charges, whose free atoms are spherical, spin-restricted Hartree–Fock ones.", "energies": "Single points on those structures in def2-TZVPD, with no counterpoise correction. ωB97M-V is the main method, and each molecule has the spin that is lowest in it. Open shells are unrestricted, and so is a singlet saddle, pair's complex or molecule with a partly filled d shell, where ωB97X-D3(BJ) finds that lower. Those states were tested for stability only in that functional, from which the others start. The d⁰ molecules of Cr, Ru and Os were tested too, unless a doubt says otherwise, but are taken as open shells only where all four functionals prefer that by 8 kJ/mol or more, since exact exchange favours it. Other singlet molecules are restricted and untested. r²SCAN has no exact exchange, and usually puts barriers too low. Spin–orbit coupling is left out, but for the levels of free O, OH and halogen atoms, which are from separate first-order PBE0 runs in our DFT code.", "thermal_terms": "Ideal gases at 1 bar, of rigid rotors with unscaled harmonic vibrations, each in one conformer. The entropy of modes under about 100 cm⁻¹ is damped by Grimme's formula. All the methods share these terms.", "rates": "Transition-state theory from the free reactants over each saddle, with Eckart's tunnelling. That is in series with their meeting, as hard spheres 5 Å across, and with the products' parting, by detailed balance with such a meeting (or for a single product, with its falling apart at kT/h). They're forward rates, in the limit of high pressure, with any complex in a steady state. An error of 10 kJ/mol changes one eightfold at 300 °C. The shared entropies' error can be tenfold too, and isn't in the spread."}, "known_errors": ["Against measurements on small molecules, ωB97M-V missed three of our five marks. Its reaction enthalpies are off by 7 kJ/mol on average (8%) in 27 cases with no transition metal, which passed, and by 20 (24%) in 14 with one, which missed. Its 16 rates of abstraction are off threefold on average, which passed. Its 12 other rates are off twentyfold, and their changes between like cases by 106%, which missed. The worst are its only two of transition metals: Ti(NMe2)4 with NH3 is ten million times too slow, for no known reason, and Fe(CO)4 with H2, which changes spin, 20,000 times too fast. Its 20 activation energies are off by 7 kJ/mol (42%), which missed. In that order CCSD(T), which lacks that Ti case, is off by 6%, 16%, elevenfold, eightfold and 21%. Four more cases have no calculated rate. Nearly all the rates are of silanes and germanes, and none is of Mo, W, Ru, Rh or Ir, nor of an exchange between centres, a silylation, an addition to an oxo or a transfer of O.", "In 47 random cases with a rate, most of them small, a separate search from other random starts gave one over ten times higher in 1 (2%), by 300,000 times, and over ten times lower in 2.", "DFT refines only the potential's lowest saddle for a stage, unless that fails. "], "molecules": {"Ru(EtCp)(dmpd)": {"spin": "singlet", "reacting_bonds": ["Ru–C 2.18 Å, order 0.47; summed over that group's 5 donor atoms, 2.23"], "charges_e": ["Ru +0.34"], "dipole_D": 1.03, "symmetry_number": 1}, "HI": {"spin": "singlet", "reacting_bonds": ["H–I 1.61 Å, order 0.99"], "dipole_D": 0.51, "symmetry_number": 1}, "Ru(dmpd)I": {"spin": "singlet", "reacting_bonds": ["Ru–I 2.55 Å, order 0.96"], "charges_e": ["Ru +0.33"], "dipole_D": 5.33, "symmetry_number": 1}, "EtCpH": {"spin": "singlet", "reacting_bonds": ["H–C 1.11 Å, order 0.92"], "dipole_D": 0.76, "symmetry_number": 1}}, "reaction_enthalpy_at_298_K_kJ_mol": {"ωB97M-V": 135.2, "PW6B95-D3(BJ)": 124.2, "PBE0-D3(BJ)": 119.2, "r²SCAN-D4": 114.0, "range": "21.2 kJ/mol, 17% of their mean size", "signs": "agree"}, "of_which_zero_point_kJ_mol": 8.6, "reaction_entropy_at_298_K_J_mol_K": 59.9, "ωB97M-V_reaction_free_energy_at_1_bar_kJ_mol": {"100 °C": 113.1, "200 °C": 107.6, "300 °C": 102.4, "400 °C": 97.4}, "paths": [{"whole_spin": "singlet", "tries": 280, "path": "The lowest found. A lower one may exist.", "stages": [{"saddle_between": "the reactants' complex and the products' complex, by descents in DFT", "imaginary_mode_cm-1": "193i", "enthalpy_over_the_free_reactants_at_298_K_kJ_mol": {"ωB97M-V": 163.0, "PW6B95-D3(BJ)": 147.2, "PBE0-D3(BJ)": 138.5, "r²SCAN-D4": 130.9, "range": "32.1 kJ/mol, 22% of their mean size", "signs": "agree"}, "of_which_zero_point_kJ_mol": -2.5, "entropy_at_298_K_J_mol_K": -140.7, "parting": ["Ru–C 2.18 Å, order 0.46; summed over that group's 5 donor atoms, 1.24", "H–I 1.64 Å, order 0.82"], "forming": ["Ru–I 3.02 Å, order 0.30", "H–C 1.87 Å, order 0.12"], "charge_on_the_first_reactants_atoms_e": -0.04, "structure_Å": "Ru 0.00 0.00 0.00; C 0.15 -1.92 0.77; H 0.82 -2.62 0.25; H -0.80 -2.38 1.06; C 0.81 -0.99 1.66; C 2.28 -1.08 1.98; H 2.44 -1.74 2.85; H 2.71 -0.10 2.20; H 2.83 -1.51 1.13; C 0.05 0.10 2.18; H 0.59 0.82 2.81; C -1.23 0.52 1.71; C -1.95 -0.21 0.69; H -2.72 0.39 0.20; H -2.24 -1.25 0.82; C -1.75 1.87 2.14; H -2.56 1.73 2.87; H -2.15 2.43 1.29; H -0.97 2.49 2.62; C -3.09 -0.21 -2.90; H -2.83 -0.98 -3.64; H -4.08 0.19 -3.16; H -3.16 -0.69 -1.92; C -2.04 0.91 -2.89; H -2.35 1.69 -2.18; H -2.02 1.41 -3.88; C -0.65 0.45 -2.56; C 0.56 1.16 -2.89; H 0.59 2.11 -3.43; C 1.65 0.41 -2.44; H 2.70 0.70 -2.50; C 1.16 -0.79 -1.84; H 1.78 -1.64 -1.57; C -0.27 -0.81 -2.01; H -0.92 -1.68 -1.92; I 0.80 2.91 0.05; H 0.90 2.35 -1.49"}], "lowest_complexes_found": [{"what": "the products' complex", "enthalpy_over_the_free_reactants_at_298_K_kJ_mol": {"ωB97M-V": -15.9, "PW6B95-D3(BJ)": -20.3, "PBE0-D3(BJ)": -27.2, "r²SCAN-D4": -27.3, "range": "11.4 kJ/mol, 50% of their mean size", "signs": "agree"}, "entropy_at_298_K_J_mol_K": -158.4, "parting": ["Ru–C 2.14 Å, order 0.54; summed over that group's 5 donor atoms, 2.30", "H–I 2.70 Å, order 0.00"], "forming": ["Ru–I 2.69 Å, order 0.87", "H–C 1.09 Å, order 0.94"], "charge_on_the_first_reactants_atoms_e": 0.25}]}], "rates": {"°C": [100, 200, 300, 400], "log10_rate_constant_cm3_per_molecule_and_s": {"ωB97M-V": [-36.7, -31.7, -28.5, -26.2], "PW6B95-D3(BJ)": [-34.4, -30.0, -27.1, -25.0], "PBE0-D3(BJ)": [-33.2, -29.0, -26.3, -24.3], "r²SCAN-D4": [-32.2, -28.2, -25.6, -23.7], "range": [4.5, 3.5, 2.9, 2.5]}, "ωB97M-V_log10_chance_per_collision": [-27.0, -22.1, -19.0, -16.7], "ωB97M-V_limited_at_300_°C_by": "a saddle", "ωB97M-V_tunnelling_factor_at_the_highest_saddle": [1.0, 1.0, 1.0, 1.0]}, "doubts": ["Some of these results are doubtful; see the notes after them."], "notes_on_the_results": {"doubts": ["The singlet saddle has a second imaginary mode, of 75i cm⁻¹, which is counted as real. A lower structure may lie near.", "DFT didn't confirm the potential's lowest saddle for a stage of the singlet path, so the one given is from its next, which was up to 39 kJ/mol higher."]}, "run_times": ["search over shapes, conformers and spins, with the learned potential OrbMol-v2 (35 atoms): 311 s on 16 vCPUs (AMD EPYC).", "ωB97X-D3(BJ) relaxations and vibrations, and single points in four functionals, in PySCF (35 atoms): 7,988 s on 16 vCPUs (AMD EPYC).", "search over shapes, conformers and spins, with the learned potential OrbMol-v2, 3 runs (2 to 20 atoms): 7 to 116 s each on 4 vCPUs (AMD EPYC, Intel Xeon).", "ωB97X-D3(BJ) relaxations and vibrations, and single points in four functionals, in PySCF, 2 runs (2 to 17 atoms): 11 to 633 s each on 4 vCPUs (AMD EPYC).", "ωB97X-D3(BJ) relaxations and vibrations, and single points in four functionals, in PySCF (20 atoms): 3,216 s on 8 vCPUs (AMD EPYC).", "search for a reaction's path, with the learned potential OrbMol-v2, 2 runs (37 atoms): 1,913 to 2,679 s each on 16 vCPUs (Intel Xeon).", "ωB97X-D3(BJ) saddle search and vibrations, and single points in four functionals, in PySCF (37 atoms): 41,705 s on 16 vCPUs (AMD EPYC).", "ωB97X-D3(BJ) relaxation of a complex, its vibrations, and single points in four functionals, in PySCF (37 atoms): 10,386 s on 16 vCPUs (AMD EPYC)."]}